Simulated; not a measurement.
{"property": "segregation of a dopant, solute or vacancy to a planar fault", "host": "SiC", "host_structure": "zinc-blende", "fault": "coherent twin boundary on (1 1 1)", "guest": "Ge on a site of C, neutral", "series": ["Guests on sites of C at the coherent twin boundary on (1 1 1) in zinc-blende SiC"], "definition": "A segregation energy is that of the cell with the guest at a site, less that with it at the reference, 8.5 Å from the fault's middle. A negative one means that the fault binds the guest. The twin is a rotated one, which keeps the crystal's polarity. The record is for this charge alone, which needn't be the stable one.", "method": "r²SCAN, with plane waves and PAW, in a fixed periodic cell of 336 sites, in which the faults lie 18 Å apart and the guest 10.7 Å from its images. The learned potential PET-MAD, which knows no charge, relaxed 24 starts, with the guest or its neighbours pushed off each site. r²SCAN relaxed every atom, from each ideal site, shaken and without symmetry. The plane waves faded out smoothly about a cutoff of 390 eV, with Gaussian smearing of 0.01 eV, and energies are taken to zero width. The k-mesh was 2×2×1, shifted off Γ. The DFT code's search for lower electronic states ran on each final structure, and included magnetic ones. HSE06 and PBEsol repeated the main sites as single points on r²SCAN's structures, at 390 and 390 eV. The structures were scaled by 1.000 for PBEsol, which brings the pure host to that functional's own volume. There is no spin–orbit coupling, and no vibration or temperature. Neighbours are listed out to 2.30 Å, or to 1.22 times the nearest one's distance if that is more.", "known_errors": "No segregation energy has been checked against a measurement. Wider or longer cells moved ten guests' energies by 0.003 eV (3%) on average, and at most by 0.019. A search with about three times the starts, and harder shakes, changed one of 32 cases drawn at random by over 0.01 eV: an interstitial H, by 0.08. None of those guests had a lone pair.", "segregation_energy_on_the_site_nearest_the_fault's_middle_eV": {"r2SCAN": -0.026, "HSE06": -0.021, "PBEsol": -0.033}, "agreement": "The methods agree on the sign. They span 0.012, or 45% of their mean size.", "sites": [{"height_ang": 0.95, "segregation_energy_eV": {"r2SCAN": -0.026, "HSE06": -0.021, "PBEsol": -0.033}, "r2SCAN": {"without_the_guest": {"stacking": "hexagonal", "neighbours_ang": "3 Si at 1.885, 1 Si at 1.893", "bader_charge_e": -2.89}, "neighbours_ang": "3 Si at 2.163, 1 Si at 2.180", "move_off_the_site_ang": 0.0, "bader_charge_e": -2.17, "gap_on_a_mesh_that_misses_the_band_edges_eV": 1.86}}, {"height_ang": -1.58, "segregation_energy_eV": {"r2SCAN": -0.019, "HSE06": -0.015, "PBEsol": -0.023}, "r2SCAN": {"without_the_guest": {"stacking": "cubic", "neighbours_ang": "4 Si at 1.888", "bader_charge_e": -2.89}, "neighbours_ang": "4 Si at 2.166", "move_off_the_site_ang": 0.02, "bader_charge_e": -2.2, "gap_on_a_mesh_that_misses_the_band_edges_eV": 1.9}}, {"height_ang": 3.46, "segregation_energy_eV": {"r2SCAN": -0.012}, "r2SCAN": {"without_the_guest": {"stacking": "cubic", "neighbours_ang": "4 Si at 1.886", "bader_charge_e": -2.89}, "neighbours_ang": "3 Si at 2.163, 1 Si at 2.170", "move_off_the_site_ang": 0.01, "bader_charge_e": -2.19, "gap_on_a_mesh_that_misses_the_band_edges_eV": 1.85}}, {"height_ang": -4.09, "segregation_energy_eV": {"r2SCAN": 0.003}, "r2SCAN": {"without_the_guest": {"stacking": "cubic", "neighbours_ang": "4 Si at 1.886", "bader_charge_e": -2.89}, "neighbours_ang": "3 Si at 2.163, 1 Si at 2.168", "move_off_the_site_ang": 0.01, "bader_charge_e": -2.19, "gap_on_a_mesh_that_misses_the_band_edges_eV": 1.89}}, {"height_ang": -6.61, "segregation_energy_eV": {"r2SCAN": 0.0}, "r2SCAN": {"without_the_guest": {"stacking": "cubic", "neighbours_ang": "4 Si at 1.886", "bader_charge_e": -2.89}, "neighbours_ang": "3 Si at 2.163, 1 Si at 2.168", "move_off_the_site_ang": 0.01, "bader_charge_e": -2.19, "gap_on_a_mesh_that_misses_the_band_edges_eV": 1.86}}, {"height_ang": 8.49, "role": "the reference", "stands_at_eV": 0.0, "r2SCAN": {"without_the_guest": {"stacking": "cubic", "neighbours_ang": "4 Si at 1.886", "bader_charge_e": -2.89}, "neighbours_ang": "3 Si at 2.163, 1 Si at 2.168", "move_off_the_site_ang": 0.0, "bader_charge_e": -2.19, "gap_on_a_mesh_that_misses_the_band_edges_eV": 1.84}}], "change_in_the_fault's_energy_for_each_percent_of_those_sites_mJ_per_m2": {"about": "It's an estimate for dilute guests spread at random, with no segregation. One part sums the energies on the 4 atomic planes of C nearest the fault, and is uncertain by about 0.4, from the reference alone. The other is from the fault's own stress, as each per cent changes the lattice by +0.269%, taken as alike along all axes.", "r2SCAN": 0.5, "its_parts": {"from_the_sites": -1.0, "from_the_lattice": 1.6}}, "relaxation_volume_at_the_reference_from_the_cell's_pressure_r2SCAN_ang3": 16.7, "clean_fault_r2SCAN": {"energy_mJ_per_m2": -2.4, "expansion_along_the_normal_ang": 0.007, "volume_for_each_site_ang3": 10.34}, "perfect_crystal_r2SCAN": {"space_group": "F-43m (216)", "unstrained_cell_to_which_the_indices_refer": {"a_ang": 4.356, "b_ang": 4.356, "c_ang": 4.356, "alpha": 90.0, "beta": 90.0, "gamma": 90.0}, "bulk_modulus_at_fixed_shape_and_sites_GPa": 227, "unstrained_gap_eV": 1.72}, "structures_r2SCAN": {"about": "The atoms are those nearest the guest, in Å from it, with z along the fault's normal.", "cell_ang": [[9.241, -5.336, 0.0], [0.0, 10.671, 0.0], [0.0, 0.0, 35.227]], "at_a_height_of_0.95_ang": ["Ge 0.000 0.000 0.000", "Si 1.764 1.018 0.729", "Si 0.000 -2.036 0.729", "Si -1.764 1.018 0.729", "Si 0.002 0.001 -2.180", "C 1.587 2.729 -0.002", "C 3.157 0.010 -0.002", "C -1.569 -2.739 -0.001", "C 1.570 -2.739 -0.002", "C -3.157 0.010 -0.001", "C -1.587 2.729 -0.001", "C 1.581 0.913 2.592", "C -0.002 -1.828 2.592", "C -1.584 0.914 2.593", "C 0.002 -1.822 -2.611", "C -1.577 0.913 -2.611", "C 1.581 0.913 -2.611"], "at_the_reference": ["Ge 0.000 0.000 0.000", "Si 1.763 1.018 0.731", "Si 0.000 -2.036 0.731", "Si -1.763 1.018 0.731", "Si 0.000 0.000 -2.168", "C -1.576 -2.736 0.005", "C 1.576 -2.736 0.005", "C -3.157 0.003 0.005", "C -1.581 2.733 0.005", "C 1.581 2.733 0.005", "C 3.158 0.003 0.005", "C -1.581 -0.913 -2.590", "C 0.000 1.825 -2.590", "C 1.581 -0.913 -2.590", "C 1.583 0.914 2.596", "C 0.000 -1.828 2.597", "C -1.583 0.914 2.597"]}, "run_times": ["r²SCAN relaxation of the perfect crystal, in the DFT code (2 atoms): 8 s on 8 vCPUs (AMD EPYC).", "r²SCAN relaxation of a fault, with single points of it and of the perfect crystal, in the DFT code (28 atoms): 40 s on 16 vCPUs (AMD EPYC).", "a search of a guest's sites and forms on the learned potential PET-MAD (336 atoms): 333 s on 16 vCPUs (AMD EPYC).", "r²SCAN runs of the wide cell without a guest, in the DFT code, 2 runs (336 atoms): 41 to 84 s each on 16 vCPUs (AMD EPYC, AMD EPYC 9755).", "r²SCAN relaxation and single point of a guest at one site, in the DFT code, 6 runs (336 atoms): 270 to 518 s each on 16 vCPUs (AMD EPYC, Intel Xeon).", "HSE06 single points on r²SCAN's structures, in the DFT code (336 atoms): 3,183 s on 32 vCPUs (Intel Xeon).", "PBEsol search for the perfect crystal's volume, in the DFT code (2 atoms): 3 s on 8 vCPUs (AMD EPYC).", "PBEsol single points on r²SCAN's structures, in the DFT code, 3 runs (336 atoms): 152 to 307 s each on 16 vCPUs (AMD EPYC 9755, Intel Xeon 6975P-C)."]}